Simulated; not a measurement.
{"material": "CuAu3", "structure_type": "space group Pm-3m", "space_group": "Pm-3m (221)", "method": "Plane-wave PAW DFT, on a perfect, fully ordered crystal. r²SCAN, PBEsol and RPBE each relaxed it at 0 K within its space group, and searched its primitive cell for a lower electronic or magnetic state. Each keeps its own lattice. The main method is r²SCAN, whose lattice and moments any further method takes, with no such search. Spin–orbit coupling is left out unless it's named. The values are thermal means at 295 K over the interpolated bands' Fermi surface, of both spins. ρλ is the resistivity times the mean free path if every state has the same path, and at equal specularity and reflection a lower one usually means that walls and grain boundaries cost less. Its mean is that of the mean conductivity. The ballistic conductance is per area of the named plane. Sheets are counted in the double-zone scheme where the space group sticks bands together. These values have no lab check of their own.", "conventional_cell_by_method": {"r²SCAN": {"a_A": 4.0097}, "PBEsol": {"a_A": 3.974}, "RPBE": {"a_A": 4.087}}, "primitive_cell_in_r²SCAN": {"vectors_A": [[4.0097, 0.0, 0.0], [0.0, 4.0097, 0.0], [0.0, 0.0, 4.0097]], "fractional_sites": [["Cu", 0.0, 0.0, 0.0], ["Au", 0.0, 0.5, 0.5], ["Au", 0.5, 0.0, 0.5], ["Au", 0.5, 0.5, 0.0]]}, "by_method": {"r²SCAN": {"rho_lambda_1e-16_ohm_m2": 10.3, "ballistic_conductance_1e15_S_m2": {"(001)": 0.711, "(110)": 0.749, "(111)": 0.73, "mean over all planes": 0.732}, "area_of_both_spins_per_A2": 29.8, "mean_speed_1e5_m_s": 11.7, "states_per_eV_and_atom": 0.282}, "PBEsol": {"rho_lambda_1e-16_ohm_m2": 10.9, "ballistic_conductance_1e15_S_m2": {"(001)": 0.674, "(110)": 0.701, "(111)": 0.683, "mean over all planes": 0.687}, "area_of_both_spins_per_A2": 28.0, "mean_speed_1e5_m_s": 10.7, "states_per_eV_and_atom": 0.301}, "RPBE": {"rho_lambda_1e-16_ohm_m2": 10.3, "ballistic_conductance_1e15_S_m2": {"(001)": 0.708, "(110)": 0.747, "(111)": 0.727, "mean over all planes": 0.728}, "area_of_both_spins_per_A2": 29.7, "mean_speed_1e5_m_s": 11.0, "states_per_eV_and_atom": 0.308}, "r²SCAN with spin–orbit coupling": {"rho_lambda_1e-16_ohm_m2": 11.0, "ballistic_conductance_1e15_S_m2": {"(001)": 0.66, "(110)": 0.695, "(111)": 0.678, "mean over all planes": 0.679}, "area_of_both_spins_per_A2": 27.7, "mean_speed_1e5_m_s": 10.7, "states_per_eV_and_atom": 0.294}, "LAK": {"rho_lambda_1e-16_ohm_m2": 9.73, "ballistic_conductance_1e15_S_m2": {"(001)": 0.749, "(110)": 0.791, "(111)": 0.771, "mean over all planes": 0.771}, "area_of_both_spins_per_A2": 31.4, "mean_speed_1e5_m_s": 12.4, "states_per_eV_and_atom": 0.272}, "TASK": {"rho_lambda_1e-16_ohm_m2": 9.81, "ballistic_conductance_1e15_S_m2": {"(001)": 0.744, "(110)": 0.785, "(111)": 0.766, "mean over all planes": 0.765}, "area_of_both_spins_per_A2": 31.2, "mean_speed_1e5_m_s": 12.8, "states_per_eV_and_atom": 0.263}, "HSE06": {"rho_lambda_1e-16_ohm_m2": 10.8, "ballistic_conductance_1e15_S_m2": {"(001)": 0.67, "(110)": 0.711, "(111)": 0.698, "mean over all planes": 0.694}, "area_of_both_spins_per_A2": 28.3, "mean_speed_1e5_m_s": 13.0, "states_per_eV_and_atom": 0.243}}, "mean_rho_lambda": {"range_across_methods_as_percent_of_their_mean": 13.0, "over_copper's_in_the_same_functional": {"r²SCAN": 1.56, "PBEsol": 1.67, "RPBE": 1.49, "r²SCAN with spin–orbit coupling": 1.68, "LAK": 1.48, "TASK": 1.49, "HSE06": 1.64}}, "sheets_in_r²SCAN_at_0_K_with_at_least_1_percent_of_the_area": [{"copies": 1, "form": "open", "percent_of_the_area": 46.0, "mean_speed_1e5_m_s": 9.19}, {"copies": 1, "form": "closed, around holes", "percent_of_the_area": 44.0, "mean_speed_1e5_m_s": 14.2}, {"copies": 1, "form": "open", "percent_of_the_area": 10.0, "mean_speed_1e5_m_s": 10.6}], "percent_of_the_projected_states_within_0.1_eV_of_the_Fermi_level_in_r²SCAN": {"Cu s": 7, "Cu p": 6, "Cu d": 8, "Au s": 34, "Au p": 16, "Au d": 30}, "run_times": ["r²SCAN relaxation of the crystal, with a search for lower electronic states, in the DFT code (4 atoms): 25 s on 32 vCPUs (Intel Xeon).", "PBEsol relaxation of the crystal, with a search for lower electronic states, in the DFT code (4 atoms): 19 s on 32 vCPUs (Intel Xeon).", "RPBE relaxation of the crystal, with a search for lower electronic states, in the DFT code (4 atoms): 14 s on 32 vCPUs (AMD EPYC).", "r²SCAN Fermi surface, in the DFT code (4 atoms): 9 s on 16 vCPUs (AMD EPYC).", "PBEsol Fermi surface, in the DFT code (4 atoms): 6 s on 16 vCPUs (AMD EPYC).", "RPBE Fermi surface, in the DFT code (4 atoms): 6 s on 16 vCPUs (AMD EPYC).", "r²SCAN with spin–orbit coupling Fermi surface, in the DFT code (4 atoms): 12 s on 16 vCPUs (AMD EPYC).", "LAK Fermi surface, in the DFT code (4 atoms): 6 s on 16 vCPUs (AMD EPYC).", "TASK Fermi surface, in the DFT code (4 atoms): 10 s on 16 vCPUs (Intel Xeon Platinum 8488C).", "HSE06 Fermi surface, in the DFT code (4 atoms): 26 s on 16 vCPUs (Intel Xeon Platinum 8375C)."]}